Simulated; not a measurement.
{"formula": "LaPtGaAl2", "space_group": "I4mm", "property": "plasma frequency and Fermi velocity", "method": {"name": "r²SCAN", "program": "The DFT code and BoltzTraP2 26.3.1", "known_error": "In our tests on 28 metals, its plasma frequencies missed the measured ones by 13% in the median and were mostly too high, most of all in the magnets Fe and FeSn, at 1.7 and 2.6 times the measured."}, "notes": ["BoltzTraP2 interpolated the bands from 180 irreducible k-points. The sums over the Fermi surface are at 300 K, without spin–orbit coupling. The plasma frequency is Drude's, unscreened. All electrons are taken to have one mean free path λ, which isn't calculated. Correlations that make electrons heavier are left out."], "structure": {"cell": {"a": 4.298, "c": 10.862}, "sites": [["La", "2a", 0, 0, 0], ["Pt", "2a", 0, 0, 0.3553], ["Ga", "2a", 0, 0, 0.5883], ["Al", "4b", 0, 0.5, 0.2403]], "relaxed_in": "r²SCAN", "starting_structure": "a guess, made by putting other elements into another crystal's structure, and relaxing or resizing it with learned potentials"}, "values": {"plasma_frequency_eV": 4.37, "rms_fermi_velocity_1e5_m_per_s": 5.46, "resistivity_times_mean_free_path_1e-16_ohm_m2": 15.2, "lowest_plasma_frequency_eV": 3.53, "highest_plasma_frequency_eV": 4.73, "resistivity_times_mean_free_path_along_best_axis_1e-16_ohm_m2": 13.3, "resistivity_times_mean_free_path_along_worst_axis_1e-16_ohm_m2": 21.5}, "ground_state": {"method": "r²SCAN", "program": "dft", "energy_above_hull_meV_per_atom": 0, "magnetic_order": "none"}, "notes_on_the_results": {"notes": ["The plasma frequency is 4.73 eV in the ab plane and 3.53 along c, with a root mean square of 4.37. On their own k-mesh, these sums have 0.49 states per eV and atom at the Fermi level.", "The resistivity times λ is 13.3 × 10⁻¹⁶ Ω m² in the ab plane and 21.5 along c, with a harmonic mean of 15.2."]}, "run_times": {"this_property": ["r²SCAN single point with band energies, 3 runs (5 atoms, 512 k-points): from 14 s (bands at 89 k-points) to 21 s (bands at 320 k-points) on 4 vCPUs (AMD EPYC), summing to 53 s.", "BoltzTraP2, band interpolation and Boltzmann transport, 2 runs (5 atoms, 3 bands): 8 s (89 irreducible k-points) and 8 s (180 irreducible k-points) on 4 vCPUs (AMD EPYC).", "Together these used 4.6 vCPU-minutes."]}}